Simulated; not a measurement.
{"formula": "Cs3Ga3V4O16", "space_group": "P-1", "property": "orbital make-up of the electronic states", "method": {"name": "r²SCAN, with Löwdin's projections of the states", "program": "our DFT code", "known_error": "In our tests on 61 crystals, our DFT code and VASP agreed within 0.05 eV on a centre and 1 point on a share nine times in ten, but another choice of orbitals often changes a share by 10 to 60% of itself, and typically moves a centre by 0.1 eV, or by 0.3 for an early metal's d and 0.7 for a metal's p."}, "notes": ["Our DFT code projects the states on free atoms' orbitals, made orthogonal by Löwdin's method, and our own script averages over energy, so counts and shares are approximate.", "A shell's centre is the mean energy of the middle 80% of its filled states, over all its element's atoms, and its marks are the means around their 10% and 90% points. Its count includes its share of the bonds, so a formally empty shell has one too.", "What a shell has below the lowest energy that is counted, as in the 2s bands of N, O and F, is left out, so its count can be short.", "Energies are from the valence-band top, and states are counted down to −12 eV, or −17 for Cs 5p and Ga 4s. A shell may have gaps between its marks, so its centre is a mean and needn't be a level. Weight in a distant band can pull a mark far out, and the centre too.", "The shares of the highest filled and the lowest empty state are means over any states that are degenerate with them. Those within 0.3 eV can differ, since a flatter band nearby can outweigh that state.", "The rest of the states lies in shells that aren't named, such as most elements' outer s, or in no orbital, as between the atoms. Most metals' empty p shells aren't projected on, so their neighbours' counts and shares take in part of that weight.", "The empty d shell of Cs isn't projected on, so the other atoms' shares take in part of that weight.", "These states are calculated without spin–orbit coupling, which would split Cs 5p.", "The remaining notes are on the crystal's structure and ground state.", "In a chromate or an alkali metal's vanadate, the gap in r²SCAN can be too wide, as four were by 15 to 23% in our tests."], "structure": {"cell": {"a": 5.042, "b": 7.418, "c": 11.678, "alpha": 102.65, "beta": 90.08, "gamma": 95.8}, "sites": [["Cs", "1a", 0, 0, 0], ["Cs", "2i", 0.1289, 0.7376, 0.4834], ["Ga", "1e", 0.5, 0.5, 0], ["Ga", "2i", 0.0074, 0.5524, 0.1313], ["V", "2i", 0.4741, 0.14, 0.7695], ["V", "2i", 0.488, 0.6761, 0.7632], ["O", "2i", 0.1797, 0.5541, 0.7477], ["O", "2i", 0.1971, 0.6214, 0.9956], ["O", "2i", 0.2081, 0.7619, 0.2366], ["O", "2i", 0.3005, 0.2894, 0.8733], ["O", "2i", 0.3159, 0.3974, 0.1344], ["O", "2i", 0.3398, 0.1067, 0.639], ["O", "2i", 0.375, 0.3576, 0.3642], ["O", "2i", 0.4657, 0.9221, 0.8143]], "relaxed_in": "r²SCAN", "starting_structure": "a guess, made by putting other elements into another crystal's structure, and relaxing or resizing it with learned potentials"}, "values": {"filled_shells": {"Cs 5p": {"electrons_per_atom": 5.9, "centre_eV": -6.05, "lower_mark_eV": -6.5, "upper_mark_eV": -4.9}, "Ga 4s": {"electrons_per_atom": 0.5, "centre_eV": -5.49, "lower_mark_eV": -6.1, "upper_mark_eV": -3.0}, "Ga 4p": {"electrons_per_atom": 0.7, "centre_eV": -3.61, "lower_mark_eV": -5.1, "upper_mark_eV": -1.6}, "V 3d": {"electrons_per_atom": 2.9, "centre_eV": -3.19, "lower_mark_eV": -4.7, "upper_mark_eV": -1.9}, "O 2p": {"electrons_per_atom": 4.8, "centre_eV": -2.25, "lower_mark_eV": -4.6, "upper_mark_eV": -0.6}}, "shares_within_0.3_eV_of_the_valence_band_top_percent": {"O 2p": 96, "Ga 4p": 1, "the rest": 3}, "shares_within_0.3_eV_of_the_conduction_band_bottom_percent": {"V 3d": 71, "O 2p": 24, "Ga 4s": 1, "Ga 4p": 1, "the rest": 4}, "shares_of_the_highest_filled_state_percent": {"O 2p": 95, "Ga 4p": 1, "the rest": 4}, "shares_of_the_lowest_empty_state_percent": {"V 3d": 73, "O 2p": 21, "Ga 4p": 2, "the rest": 4}}, "ground_state": {"method": "r²SCAN", "program": "our DFT code", "energy_above_hull_meV_per_atom": 0, "magnetic_order": "none"}, "notes_on_the_results": {"notes": ["The highest energy at which Cs 5p holds most of the states is −5.68 eV, with no empty range between that and the next filled states."]}, "run_times": {"this_property": ["Our DFT code, r²SCAN single point with density of states (26 atoms, 60 k-points, 440-point k-mesh for the density of states): 2.0 min on 16 vCPUs (Intel Xeon)."]}}